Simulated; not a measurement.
{"reaction": "AlHCl2 + H2 → AlH2Cl + HCl", "what": "Hydrogenolysis in the gas: one H of H2 takes the place of Cl on Al, and that leaves with the other.", "about": "One reaction of two uncharged molecules in the gas. The first is a precursor for atomic layer or chemical vapour deposition, a fragment of one or the product of its earlier exchanges, and the other a co-reactant, etchant, by-product or radical that it may meet. Such reactions run where doses overlap, and are only analogues of those on a surface. The reaction was listed by rule, so the same pair may react faster in another way, and its molecules may never have been made. Each is taken as a monomer, though some, such as BH3 and many of Al's, dimerise. Formulas show which atoms are joined, and no multiple bonds.", "method": {"program": "PySCF 2.15.1, in Gaussian basis sets with density fitting. Elements beyond Kr have scalar-relativistic core potentials, and lighter ones no relativity.", "search": "The learned potential OrbMol-v2 searched each molecule's shapes, conformers and spins. It sought the path from random guesses with the bonds half made, and by drawing the free molecules together, and followed each saddle down on both sides. Isomers of one complex are taken to interconvert freely.", "structures": "The lowest few forms of each molecule and the lowest path's saddles were relaxed in ωB97X-D3(BJ), in def2-TZVP with def2-SVP on C and H. So were that path's intermediates, and the reactants' complex and the deepest one where the potential binds them by over 34 kJ/mol, in one whole spin. That functional also gave the harmonic vibrations (by finite differences), the dipoles, the Mayer bond orders and the Hirshfeld charges, whose free atoms are spherical, spin-restricted Hartree–Fock ones.", "energies": "Single points on those structures in def2-TZVPD, with no counterpoise correction. ωB97M-V is the main method, and each molecule has the spin that is lowest in it. Open shells are unrestricted, and so is a singlet saddle, pair's complex or molecule with a partly filled d shell, where ωB97X-D3(BJ) finds that lower. Those states were tested for stability only in that functional, from which the others start. The d⁰ molecules of Cr, Ru and Os were tested too, unless a doubt says otherwise, but are taken as open shells only where all four functionals prefer that by 8 kJ/mol or more, since exact exchange favours it. Other singlet molecules are restricted and untested. r²SCAN has no exact exchange, and usually puts barriers too low. Spin–orbit coupling is left out, but for the levels of free O, OH and halogen atoms, which are from separate first-order PBE0 runs in our DFT code.", "CCSD(T)": "On restricted Hartree–Fock orbitals with a frozen core, in def2-TZVPP, plus MP2's change on going to def2-QZVPP. It isn't extrapolated to a complete basis. Transition metals' outer s and p shells, and the d shells of Ga to Br and In to I, are correlated in these valence bases with no counterpoise correction, which overbinds their saddles and complexes (by up to 26 kJ/mol, or 39%, in a few tests in MP2).", "thermal_terms": "Ideal gases at 1 bar, of rigid rotors with unscaled harmonic vibrations, each in one conformer. The entropy of modes under about 100 cm⁻¹ is damped by Grimme's formula. All the methods share these terms.", "rates": "Transition-state theory from the free reactants over each saddle, with Eckart's tunnelling. That is in series with their meeting, as hard spheres 5 Å across, and with the products' parting, by detailed balance with such a meeting (or for a single product, with its falling apart at kT/h). They're forward rates, in the limit of high pressure, with any complex in a steady state. An error of 10 kJ/mol changes one eightfold at 300 °C. The shared entropies' error can be tenfold too, and isn't in the spread."}, "known_errors": ["Against measurements on small molecules, ωB97M-V missed three of our five marks. Its reaction enthalpies are off by 7 kJ/mol on average (8%) in 27 cases with no transition metal, which passed, and by 20 (24%) in 14 with one, which missed. Its 16 rates of abstraction are off threefold on average, which passed. Its 12 other rates are off twentyfold, and their changes between like cases by 106%, which missed. The worst are its only two of transition metals: Ti(NMe2)4 with NH3 is ten million times too slow, for no known reason, and Fe(CO)4 with H2, which changes spin, 20,000 times too fast. Its 20 activation energies are off by 7 kJ/mol (42%), which missed. In that order CCSD(T), which lacks that Ti case, is off by 6%, 16%, elevenfold, eightfold and 21%. Four more cases have no calculated rate. Nearly all the rates are of silanes and germanes, and none is of Mo, W, Ru, Rh or Ir, nor of an exchange between centres, a silylation, an addition to an oxo or a transfer of O.", "In 47 random cases with a rate, most of them small, a separate search from other random starts gave one over ten times higher in 1 (2%), by 300,000 times, and over ten times lower in 2.", "DFT refines only the potential's lowest saddle for a stage, unless that fails. "], "molecules": {"AlHCl2": {"spin": "singlet", "reacting_bonds": ["Al–Cl 2.08 Å, order 1.23"], "charges_e": ["Al +0.54"], "dipole_D": 1.08, "symmetry_number": 2}, "H2": {"spin": "singlet", "reacting_bonds": ["H–H 0.76 Å, order 1.00"], "dipole_D": 0.0, "symmetry_number": 2}, "AlH2Cl": {"spin": "singlet", "reacting_bonds": ["Al–H 1.57 Å, order 0.95"], "charges_e": ["Al +0.52"], "dipole_D": 1.3, "symmetry_number": 2}, "HCl": {"spin": "singlet", "reacting_bonds": ["H–Cl 1.28 Å, order 0.99"], "dipole_D": 1.26, "symmetry_number": 1}}, "reaction_enthalpy_at_298_K_kJ_mol": {"ωB97M-V": 144.5, "PW6B95-D3(BJ)": 146.8, "PBE0-D3(BJ)": 143.3, "r²SCAN-D4": 153.1, "CCSD(T)": 145.7, "range": "9.8 kJ/mol, 7% of their mean size", "signs": "agree"}, "of_which_zero_point_kJ_mol": 3.5, "reaction_entropy_at_298_K_J_mol_K": 20.9, "ωB97M-V_reaction_free_energy_at_1_bar_kJ_mol": {"100 °C": 136.7, "200 °C": 134.9, "300 °C": 133.2, "400 °C": 131.7}, "paths": [{"whole_spin": "singlet", "tries": 192, "path": "The lowest found. A lower one may exist.", "stages": [{"saddle_between": "the reactants' complex and the products' complex, by descents in DFT", "imaginary_mode_cm-1": "708i", "enthalpy_over_the_free_reactants_at_298_K_kJ_mol": {"ωB97M-V": 139.2, "PW6B95-D3(BJ)": 135.3, "PBE0-D3(BJ)": 122.9, "r²SCAN-D4": 125.9, "CCSD(T)": 144.7, "range": "21.8 kJ/mol, 16% of their mean size", "signs": "agree"}, "of_which_zero_point_kJ_mol": 7.9, "entropy_at_298_K_J_mol_K": -107.5, "parting": ["Al–Cl 2.43 Å, order 0.53", "H–H 1.31 Å, order 0.20"], "forming": ["Al–H 1.65 Å, order 0.70", "H–Cl 1.41 Å, order 0.64"], "other_bonds_between_the_two": ["Al–H 1.96 Å, order 0.15"], "charge_on_the_first_reactants_atoms_e": 0.01, "structure_Å": "Al 0.00 0.00 0.00; Cl 0.79 -1.37 1.85; Cl 0.58 1.97 0.39; H 0.37 -0.74 -1.33; H -1.40 -0.43 0.77; H -0.55 -1.05 1.56"}], "lowest_complexes_found": [{"what": "the products' complex", "enthalpy_over_the_free_reactants_at_298_K_kJ_mol": {"ωB97M-V": 115.6, "PW6B95-D3(BJ)": 117.3, "PBE0-D3(BJ)": 112.0, "r²SCAN-D4": 122.0, "range": "10.0 kJ/mol, 9% of their mean size", "signs": "agree"}, "entropy_at_298_K_J_mol_K": -92.6, "parting": ["Al–Cl 2.59 Å, order 0.33", "H–H 3.68 Å, order 0.00"], "forming": ["Al–H 1.58 Å, order 0.96", "H–Cl 1.29 Å, order 0.93"], "charge_on_the_first_reactants_atoms_e": 0.01}]}], "rates": {"°C": [100, 200, 300, 400], "log10_rate_constant_cm3_per_molecule_and_s": {"ωB97M-V": [-31.5, -27.3, -24.5, -22.5], "PW6B95-D3(BJ)": [-31.0, -26.9, -24.1, -22.2], "PBE0-D3(BJ)": [-29.3, -25.5, -23.0, -21.3], "r²SCAN-D4": [-30.0, -25.9, -23.3, -21.5], "CCSD(T)": [-32.2, -27.8, -25.0, -22.9], "range": [2.9, 2.3, 2.0, 1.6]}, "ωB97M-V_log10_chance_per_collision": [-22.7, -18.5, -15.8, -13.9], "ωB97M-V_limited_at_300_°C_by": "a saddle", "ωB97M-V_tunnelling_factor_at_the_highest_saddle": [1.0, 1.0, 1.0, 1.0]}, "run_times": ["search over shapes, conformers and spins, with the learned potential OrbMol-v2, 4 runs (2 to 4 atoms): 10 to 14 s each on 4 vCPUs (AMD EPYC, Intel Xeon).", "ωB97X-D3(BJ) relaxations and vibrations, and single points in four functionals, in PySCF, 4 runs (2 to 4 atoms): 8 to 53 s each on 4 vCPUs (AMD EPYC).", "search for a reaction's path, with the learned potential OrbMol-v2, 2 runs (6 atoms): 121 to 175 s each on 16 vCPUs (AMD EPYC).", "ωB97X-D3(BJ) saddle search and vibrations, and single points in four functionals, in PySCF (6 atoms): 452 s on 4 vCPUs (Intel Xeon).", "ωB97X-D3(BJ) relaxation of a complex, its vibrations, and single points in four functionals, in PySCF (6 atoms): 147 s on 4 vCPUs (Intel Xeon).", "CCSD(T) in a triple-zeta basis, and MP2 in that and a quadruple-zeta one, in PySCF, 5 runs (2 to 6 atoms): 4 to 91 s each on 4 vCPUs (AMD EPYC, Intel Xeon)."]}